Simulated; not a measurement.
{"formula": "La2Y2Si2O", "space_group": "I4/mmm", "property": "orbital make-up of the electronic states", "method": {"name": "r²SCAN, with Löwdin's projections of the states", "program": "our DFT code", "known_error": "In our tests on 61 crystals, our DFT code and VASP agreed within 0.05 eV on a centre and 1 point on a share nine times in ten, but another choice of orbitals often changes a share by 10 to 60% of itself, and typically moves a centre by 0.1 eV, or by 0.3 for an early metal's d and 0.7 for a metal's p."}, "notes": ["Our DFT code projects the states on free atoms' orbitals, made orthogonal by Löwdin's method, and our own script averages over energy, so counts and shares are approximate.", "A shell's centre is the mean energy of the middle 80% of its filled states, over all its element's atoms, and its marks are the means around their 10% and 90% points. Its count includes its share of the bonds, so a formally empty shell has one too.", "What a shell has below the lowest energy that is counted, as in the 2s bands of N, O and F, is left out, so its count can be short.", "Energies are from the Fermi level, and states are counted down to −12 eV. A shell may have gaps between its marks, so its centre is a mean and needn't be a level. Weight in a distant band can pull a mark far out, and the centre too.", "Densities of states are of both spins, and are converged to about 5%, except beside narrow peaks and in dips. Those at the Fermi level are averaged over about 0.1 eV, so beside a steep edge they take in its tail.", "The rest of the states lies in shells that aren't named, such as most elements' outer s, or in no orbital, as between the atoms. Most metals' empty p shells aren't projected on, so their neighbours' counts and shares take in part of that weight.", "The d shells of La and Y are wide enough to take in part of the neighbours' states, so their weight in the filled states and at the Fermi level can be too high.", "The f shell of La is empty in the free atom, so its count is mixed in from other states, and its weight in the filled states and at the Fermi level depends much on the projection.", "The remaining notes are on the crystal's structure and ground state.", "r²SCAN can give a metal moments that are too large, or that the real one lacks, and can choose the wrong order."], "structure": {"cell": {"a": 4.542, "c": 16.468}, "sites": [["La", "4e", 0, 0, 0.1777], ["Y", "4c", 0, 0.5, 0], ["Si", "4e", 0, 0, 0.3737], ["O", "2a", 0, 0, 0]], "relaxed_in": "r²SCAN", "starting_structure": "a guess, made by putting other elements into another crystal's structure, and relaxing or resizing it with learned potentials"}, "values": {"filled_shells": {"La 5d": {"electrons_per_atom": 2.0, "centre_eV": -1.84, "lower_mark_eV": -5.8, "upper_mark_eV": -0.4}, "La 4f": {"electrons_per_atom": 0.1, "centre_eV": -1.45, "lower_mark_eV": -4.5, "upper_mark_eV": -0.2}, "Y 4d": {"electrons_per_atom": 1.8, "centre_eV": -3.25, "lower_mark_eV": -7.1, "upper_mark_eV": -0.6}, "Si 3p": {"electrons_per_atom": 3.2, "centre_eV": -2.0, "lower_mark_eV": -3.0, "upper_mark_eV": -1.1}, "O 2p": {"electrons_per_atom": 4.8, "centre_eV": -6.04, "lower_mark_eV": -6.9, "upper_mark_eV": -5.2}}, "states_at_the_fermi_level_per_eV_per_atom": 0.43, "mean_states_per_eV_per_atom_in_ranges_from_the_fermi_level": {"−1.5 to 0 eV": 0.38, "−0.3 to 0 eV": 0.37, "0 to 0.3 eV": 0.59, "0 to 1.5 eV": 0.87}, "shares_at_the_fermi_level_percent": {"Y 4d": 41, "La 5d": 37, "Si 3p": 9, "La 4f": 5, "O 2p": 1, "the rest": 7}, "states_at_the_fermi_level_per_eV_per_atom_of_its_element": {"La 5d": 0.56, "La 4f": 0.081, "Y 4d": 0.62, "Si 3p": 0.13, "O 2p": 0.028}}, "ground_state": {"method": "r²SCAN", "program": "our DFT code", "energy_above_hull_meV_per_atom": 0, "magnetic_order": "ferromagnetic"}, "notes_on_the_results": {"notes": ["Within 1.5 eV of the Fermi level the density of states, per eV and atom and averaged over about 0.1 eV, is highest (1.62) at the upper end of that range. Within 1.5 eV of the Fermi level it is lowest (0.21) at −0.75 eV."]}, "run_times": {"this_property": ["Our DFT code, r²SCAN single point with density of states (7 atoms, 8×8×8 k-mesh, 15×15×15 k-mesh for the density of states, spin-polarised): 41 s on 16 vCPUs (AMD EPYC)."]}}